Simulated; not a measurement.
{"material": "Amm2 BaTiO₃(100) on P-4m2 AlInAs₂(100) [zincblende (110)]", "family": "junctions of semiconductors and insulators", "design": {"substrate": "AlInAs2", "film": "BaTiO3 Amm2", "fit": 1}, "method": "One abrupt interface between two stoichiometric slabs in vacuum, at 0 K, with the film strained to the substrate. Indices are on the axes of each space group's standard setting. Each crystal was relaxed beforehand in r²SCAN+rVV10 in VASP. The learned potential PET-MAD ranked its faces and endings, and with D3 chose the arrangement, and but for magnetic metals and some other magnets set the film's thinning and inner displacements and each slab's far face, which DFT holds as they are. r²SCAN+rVV10 in our DFT code (PAW, 480 eV, dipole correction) relaxed up to 6 Å on each side of the interface, and the same atoms of each slab alone, for up to three pairs of endings. The values are those of the pair with the highest work of separation less the cost of its two cuts, which is the potential's less what the bare slabs gain in DFT. Band edges are those of the unstrained bulk crystals in HSE06, plus any spin–orbit shift from r²SCAN in VASP, lined up by the atoms' potentials in each slab's middle, and followed to the interface along any field there.", "check_against_measurements": {"summary": "The valence offsets were compared with published measurements on 103 pairs, whatever face was measured, and the conduction offsets on 40, many of them derived from measured gaps. They were 0.91 and 0.93 eV off (root mean square). Half of the valence offsets were within 0.38 eV, but 19 missed by over 1 eV, and the worst by 3.9 eV. Sorted afterwards, those with a face that is said to be made neutral by a partly filled plane, or with a warning of a field, did no better than predicting no change, and those with a gap of over 6 eV were about 1.2 eV off. The work and the dipole are unchecked. About a fifth of the library was added after this comparison: most of its magnets, ordered alloys and semimetals, every crystal of over 24 atoms, and those with Pr, Nd or a noble gas.", "properties": {"valence offset": {"bar": "missed, with a mean error in a change of 0.92 eV, against a bar of 0.35 and 1.76 for predicting no change", "least_change_taken_as_resolved": "0.95 eV"}, "conduction offset": {"bar": "missed, with a mean error in a change of 0.70 eV, against a bar of 0.35 and 1.42 for predicting no change", "least_change_taken_as_resolved": "0.95 eV"}}}, "warnings": ["Under this face, AlInAs₂'s ordered cell has planes with unlike shares of In and Al, where a random alloy's are alike. So its bare levels and the values belong to this ordering and ending, and needn't be the alloy's.", "AlInAs₂ is a small ordered cell, which stands for a crystal whose mixed atoms are usually disordered. Its gap and band edges may differ from a random one's by a few tenths of an eV.", "Nothing tests how far the two crystals would react in time, or whether this interface could be grown. Other faces, endings or oxygen contents can give very different values."], "substrate": {"formula": "AlInAs2", "space_group": "P-4m2", "lattice_lengths_A": [4.14, 4.14, 5.898], "face": "(100)", "cells_in_the_ending": 1, "outer_planes_before_relaxing": "AlAs, InAs at 2.1 Å", "on_the_relaxed_bare_face": "each element's outermost atom lies at a depth of 0.0 Å for As, 0.8 Å for Al and 2.2 Å for In", "hse06_gap_eV": 1.4, "r2scan_rvv10_gap_without_spin_orbit_coupling_eV": 1.22, "spin_orbit_coupling_included": true, "bare_ionisation_energy_eV": 5.45, "bare_electron_affinity_eV": 4.05}, "film": {"formula": "BaTiO3", "space_group": "Amm2", "lattice_lengths_A": [3.972, 5.668, 5.683], "face": "(100)", "cells_in_the_ending": 1, "outer_planes_before_relaxing": "TiO₂, BaO at 2.0 Å", "on_the_relaxed_bare_face": "each element's outermost atom lies at a depth of 0.0 Å for O, 0.1 Å for Ti and 1.9 Å for Ba", "note": "The lattice lengths are the unstrained crystal's, and the bare levels the strained film's.", "hse06_gap_eV": 3.52, "r2scan_rvv10_gap_without_spin_orbit_coupling_eV": 2.44, "spin_orbit_coupling_included": true, "bare_ionisation_energy_eV": 7.57, "bare_electron_affinity_eV": 4.06}, "fit": "3 cells of BaTiO₃(100) on 2 of AlInAs₂(100), with [011] along [010], in 48.8 Å² and 123 atoms; the film is strained by +3.1% and −2.0% in the plane and +0.0% along its normal", "values": {"valence_offset_eV": -2.93, "conduction_offset_eV": -0.82, "work_of_separation_J_per_m2": 0.87, "shortest_distance_across_A": 1.84, "interface_dipole_eV": -0.81, "alignment": "staggered (type II), with the lower conduction edge in BaTiO₃ and the higher valence edge in AlInAs₂"}, "standard_errors": {}, "definitions": {"valence_offset_eV": "The film's valence edge less the substrate's.", "conduction_offset_eV": "The film's conduction edge less the substrate's.", "work_of_separation_J_per_m2": "The energy to part the interface into two relaxed slabs, with the film still strained.", "shortest_distance_across_A": "The shortest distance between an atom of the substrate and one of the film.", "interface_dipole_eV": "How far joining raises the film's levels against the substrate's, from where a common vacuum level puts them."}, "search": ["the learned potential PET-MAD, with D3's dispersion, relaxed 64 placings of 4 pairs of endings, and has a work of separation of 0.86 J/m² for this one", "AlInAs₂ ends, before relaxing and in one cell of its face, in AlAs, InAs at 2.1 Å", "BaTiO₃ ends, before relaxing and in one cell of its face, in TiO₂, BaO at 2.0 Å", "AlInAs₂'s indices are on its ordered cell's axes, and its (100) is the (110) face of its parent zincblende"], "other_endings": ["in the same DFT with AlInAs₂ ending in InAs, AlAs at 2.1 Å, which ranks 0.22 J/m² behind: valence offset −2.29 eV, conduction offset −0.17 eV, dipole −0.05 eV and work of separation 0.66 J/m², with a bare ionisation energy of 5.33 eV for AlInAs₂ and O–In nearest across (its joined cell's furthest atom, of In, moved 0.41 Å)", "in the same DFT with BaTiO₃ ending in BaO, TiO₂ at 2.0 Å, which ranks 0.56 J/m² behind: valence offset +0.73 eV, conduction offset +2.85 eV, dipole −0.72 eV and work of separation 0.31 J/m², with a bare ionisation energy of 4.01 eV for BaTiO₃ and Ba–As nearest across (its joined cell's furthest atom, of Al, moved 0.62 Å; less sure, for a field in a slab)"], "bonding": "shortest distance across 1.84 Å (O–Al, the film's atom first); contacts within 1.17 times their covalent radii and 0.7 Å of both atoms' shortest: O–Al 4.1 per nm² at 1.84–1.89 Å, Ti–As 4.1 per nm² at 2.55–2.61 Å", "structure": {"cell_A": [[4.14, 0.0, 0.0], [0.0, 11.796, 0.0], [0.0, 0.0, 56.0]], "symbols": "In As Al As In As Al As In As Al As In As Al As In As Al As In As Al As In As Al As In As Al As In As Al As In As Al As In As Al As In As Al As Ba O Ti O O Ba O Ti O O Ba O Ti O O Ba O Ti O O Ba O Ti O O Ba O Ti O O Ba O Ti O O Ba O Ti O O Ba O Ti O O Ba O Ti O O Ba O Ti O O Ba O Ti O O Ba O Ti O O Ba O Ti O O Ba O Ti O O", "substrate_atoms": 48, "positions_from_the_learned_potential_A": [[4.14, 11.36, 7.21], [2.07, 4.08, 6.55], [2.07, 2.95, 8.73], [0.0, 1.6, 8.8], [0.0, 11.78, 10.89], [2.07, 4.27, 10.85], [2.07, 2.95, 12.94], [0.0, 1.6, 12.94], [0.0, 0.0, 15.01], [2.07, 4.3, 15.01], [2.07, 2.95, 17.08], [0.0, 1.6, 17.08], [0.0, 0.0, 19.15], [2.07, 4.3, 19.15], [2.07, 2.95, 21.22], [0.0, 1.6, 21.22], [0.0, 0.0, 23.29], [2.07, 4.3, 23.29], [2.06, 2.95, 25.36], [4.13, 1.63, 25.29], [4.13, 0.04, 27.35], [2.07, 4.22, 27.46], [2.06, 2.89, 29.61], [0.0, 1.57, 29.41], [4.14, 5.46, 7.21], [2.07, 9.97, 6.55], [2.07, 8.85, 8.73], [0.0, 7.5, 8.8], [0.0, 5.88, 10.89], [2.07, 10.16, 10.85], [2.07, 8.85, 12.94], [0.0, 7.5, 12.94], [0.0, 5.9, 15.01], [2.07, 10.2, 15.01], [2.07, 8.85, 17.08], [0.0, 7.5, 17.08], [0.0, 5.9, 19.15], [2.07, 10.2, 19.15], [2.07, 8.85, 21.22], [0.0, 7.5, 21.22], [0.0, 5.9, 23.29], [2.07, 10.2, 23.29], [2.06, 8.88, 25.42], [4.13, 7.51, 25.34], [4.14, 5.77, 27.29], [2.06, 10.27, 27.49], [2.03, 8.69, 29.43], [4.11, 7.55, 29.15], [1.89, 2.24, 49.4], [4.08, 0.27, 49.45], [3.91, 0.28, 47.56], [4.07, 2.23, 47.53], [2.05, 0.27, 47.56], [1.91, 2.25, 45.51], [4.07, 0.26, 45.52], [3.91, 0.34, 43.55], [4.07, 2.2, 43.56], [2.07, 0.27, 43.56], [1.91, 2.27, 41.57], [4.06, 0.26, 41.57], [3.91, 0.34, 39.58], [4.07, 2.2, 39.59], [2.07, 0.27, 39.59], [1.91, 2.27, 37.6], [4.06, 0.26, 37.6], [3.91, 0.31, 35.63], [4.08, 2.25, 35.63], [2.08, 0.26, 35.64], [1.93, 2.22, 33.68], [4.1, 0.19, 33.73], [3.88, 0.38, 31.72], [4.1, 2.23, 32.03], [2.12, 0.3, 31.76], [1.89, 10.1, 49.4], [4.08, 8.13, 49.45], [3.91, 8.14, 47.56], [4.07, 10.1, 47.53], [2.05, 8.14, 47.56], [1.91, 10.12, 45.51], [4.07, 8.13, 45.52], [3.91, 8.2, 43.55], [4.07, 10.07, 43.56], [2.07, 8.14, 43.56], [1.91, 10.13, 41.57], [4.06, 8.12, 41.57], [3.91, 8.2, 39.58], [4.07, 10.07, 39.59], [2.07, 8.14, 39.59], [1.91, 10.13, 37.6], [4.06, 8.12, 37.6], [3.91, 8.17, 35.66], [4.09, 10.04, 35.62], [2.09, 8.11, 35.57], [1.93, 10.15, 33.6], [4.07, 8.13, 33.49], [4.0, 8.35, 31.6], [4.12, 10.15, 31.55], [2.06, 8.4, 31.3], [1.89, 6.17, 49.4], [4.08, 4.2, 49.45], [3.91, 4.21, 47.56], [4.07, 6.17, 47.53], [2.05, 4.2, 47.56], [1.91, 6.19, 45.51], [4.07, 4.19, 45.52], [3.91, 4.27, 43.55], [4.07, 6.13, 43.56], [2.07, 4.2, 43.56], [1.91, 6.2, 41.57], [4.06, 4.19, 41.57], [3.91, 4.27, 39.58], [4.07, 6.13, 39.59], [2.07, 4.2, 39.59], [1.91, 6.2, 37.6], [4.06, 4.19, 37.6], [3.9, 4.25, 35.67], [4.11, 6.17, 35.59], [2.08, 4.25, 35.61], [1.93, 6.24, 33.55], [4.01, 4.23, 33.63], [3.96, 4.19, 31.76], [4.08, 5.95, 31.71], [2.08, 3.91, 31.14]], "relaxed_positions_A": [[4.14, 11.36, 7.21], [2.07, 4.08, 6.55], [2.07, 2.95, 8.73], [0.0, 1.6, 8.8], [0.0, 11.78, 10.89], [2.07, 4.27, 10.85], [2.07, 2.95, 12.94], [0.0, 1.6, 12.94], [0.0, 0.0, 15.01], [2.07, 4.3, 15.01], [2.07, 2.95, 17.08], [0.0, 1.6, 17.08], [0.0, 0.0, 19.15], [2.07, 4.3, 19.15], [2.07, 2.95, 21.22], [0.0, 1.6, 21.22], [0.0, 0.0, 23.29], [2.07, 4.3, 23.29], [2.06, 2.94, 25.35], [4.13, 1.62, 25.31], [4.12, 0.04, 27.37], [2.05, 4.23, 27.47], [2.05, 2.93, 29.62], [-0.01, 1.61, 29.43], [4.14, 5.46, 7.21], [2.07, 9.97, 6.55], [2.07, 8.85, 8.73], [0.0, 7.5, 8.8], [0.0, 5.88, 10.89], [2.07, 10.16, 10.85], [2.07, 8.85, 12.94], [0.0, 7.5, 12.94], [0.0, 5.9, 15.01], [2.07, 10.2, 15.01], [2.07, 8.85, 17.08], [0.0, 7.5, 17.08], [0.0, 5.9, 19.15], [2.07, 10.2, 19.15], [2.07, 8.85, 21.22], [0.0, 7.5, 21.22], [0.0, 5.9, 23.29], [2.07, 10.2, 23.29], [2.06, 8.89, 25.42], [4.13, 7.53, 25.34], [4.12, 5.77, 27.26], [2.05, 10.25, 27.53], [2.03, 8.66, 29.47], [4.12, 7.5, 29.2], [1.91, 2.23, 49.41], [4.1, 0.26, 49.46], [3.93, 0.27, 47.57], [4.09, 2.23, 47.55], [2.07, 0.26, 47.57], [1.93, 2.25, 45.52], [4.09, 0.25, 45.53], [3.93, 0.33, 43.56], [4.1, 2.19, 43.57], [2.09, 0.26, 43.57], [1.93, 2.26, 41.58], [4.09, 0.25, 41.58], [3.93, 0.33, 39.59], [4.1, 2.19, 39.6], [2.09, 0.26, 39.6], [1.93, 2.26, 37.61], [4.09, 0.25, 37.61], [3.93, 0.29, 35.63], [4.09, 2.24, 35.65], [2.09, 0.26, 35.66], [1.95, 2.2, 33.69], [4.12, 0.19, 33.74], [3.89, 0.35, 31.71], [4.08, 2.24, 32.07], [2.13, 0.29, 31.76], [1.91, 10.1, 49.41], [4.1, 8.12, 49.46], [3.93, 8.13, 47.57], [4.09, 10.09, 47.55], [2.07, 8.13, 47.57], [1.93, 10.11, 45.52], [4.09, 8.12, 45.53], [3.93, 8.19, 43.56], [4.1, 10.06, 43.57], [2.09, 8.13, 43.57], [1.93, 10.12, 41.58], [4.09, 8.11, 41.58], [3.93, 8.19, 39.59], [4.1, 10.06, 39.6], [2.09, 8.13, 39.6], [1.93, 10.12, 37.61], [4.09, 8.11, 37.61], [3.93, 8.16, 35.64], [4.11, 10.04, 35.65], [2.1, 8.11, 35.58], [1.95, 10.15, 33.6], [4.08, 8.12, 33.53], [4.01, 8.31, 31.62], [4.13, 10.14, 31.58], [2.06, 8.38, 31.34], [1.91, 6.16, 49.41], [4.1, 4.19, 49.46], [3.93, 4.2, 47.57], [4.09, 6.16, 47.55], [2.07, 4.2, 47.57], [1.93, 6.18, 45.52], [4.09, 4.19, 45.53], [3.93, 4.26, 43.56], [4.1, 6.13, 43.57], [2.09, 4.2, 43.57], [1.93, 6.19, 41.58], [4.09, 4.18, 41.58], [3.93, 4.26, 39.59], [4.1, 6.13, 39.6], [2.09, 4.2, 39.6], [1.93, 6.19, 37.61], [4.09, 4.18, 37.61], [3.92, 4.23, 35.65], [4.12, 6.17, 35.62], [2.09, 4.24, 35.61], [1.95, 6.22, 33.55], [4.05, 4.23, 33.65], [4.0, 4.17, 31.77], [4.07, 5.95, 31.74], [2.06, 3.92, 31.17]], "largest_force_eV_per_A": 0.059}, "run_times": ["structure search with the learned potential PET-MAD and D3 (123 atoms): 307 s on 16 vCPUs (AMD EPYC).", "r²SCAN+rVV10 potentials and edges of a bulk crystal in our DFT code, 2 runs (4 to 5 atoms): 4 to 17 s each on 16 vCPUs (AMD EPYC, Intel Xeon).", "HSE06 band edges of a bulk crystal in our DFT code, 2 runs (4 to 5 atoms): 7 to 19 s each on 16 vCPUs (AMD EPYC, Intel Xeon).", "r²SCAN+rVV10 relaxation of a slab in our DFT code (123 atoms): 1,379 s on 16 vCPUs (AMD EPYC).", "r²SCAN+rVV10 single point of a slab in our DFT code, 7 runs (48 to 123 atoms): 34 to 228 s each on 16 vCPUs (AMD EPYC, Intel Xeon).", "r²SCAN+rVV10 relaxation of a slab in our DFT code, 6 runs (48 to 123 atoms): 22 to 551 s each on 16 vCPUs (AMD EPYC, Intel Xeon)."]}